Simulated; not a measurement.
{"series": "Thermal ALD on W(110) from WCl5", "what_changes": "the co-reactant", "about": "These values are gathered from the members' own records, and the series may have further members that aren't given here. A pair of members is compared in the methods that have both. The methods disagree on it if two put it in opposite orders, each by more than any stated margin, and it's otherwise too close to tell if one is within that margin. Signs are counted likewise. A percentage is null where the mean size is within the margin. Agreement between methods doesn't show that they're right.", "quantities": [{"quantity": "the lowest temperature at which the film grows, limited or not, in K", "methods_and_checks": ["Our own mean-field simulations of thermal ALD on one face of the film, every 25 °C from 50 to 650 °C, with rate constants from plane-wave DFT: rev-vdW-DF2's structures and vibrations, and each functional's single points. Doses are 10 Pa of the precursor for 2 s and 100 Pa of each co-reactant for 10 s. optB88-vdW is close kin to rev-vdW-DF2, and RPBE has no dispersion, which can give a molecule a false barrier to landing. The model has only the film's own surface and buries free carbon only where a quantity says so, so it can miss the decomposition that ends a real window. It assumes that by-products never return, so that an uphill cycle can run, that a dose of Si or B limits itself, and that just one layer of a compound film can react in a cycle, and mixes freely. It also assumes that H and a co-reactant's own species don't crowd the precursor's, though in DFT's layers they do. Many windows rest on that, so a note gives rev-vdW-DF2's value with shared crowding where it differs. Each cycle has its own list of steps, whose choice can change a carbon-bearing precursor's growth hundreds of times, and decide whether there is any. A full layer can jam, since a step's products need their whole size in it, which can give a false lack of growth. Growth can be very sensitive to those sizes: making one residue 7% smaller cut one cycle's a hundredfold, and giving fragments that differ only in H their own sizes, in place of one, moved some onsets by over 200 K, in several functionals alike. Growth counts as the film's where it's near its composition, the precursor doesn't go on depositing with its residues, and no one foreign solid stays favoured, with over one atom a nm² of its foreign elements on the face, through all the doses (in unlimited growth, the precursor's) of the last cycle, or of most of the last ones where they swing. One usually is after some dose, so a real film may be impure. Growth doesn't count as self-limited where a longer dose of the precursor, or of a co-reactant with Al or Zn, was found to raise the deposit steeply, to several layers. All four functionals put every checked deposition from a halide, a carbonyl or RuO4 too far uphill, by about half of its enthalpy's mean size, so a lack of growth, or etching, may be false even where they agree. This model missed our pass mark against published processes (70% of each outcome right, and temperatures within 50 K, better than guessing their median and 75% in order). So did an earlier version, whose cases guided its changes. It ran at its own doses, on flat faces, and is fitted to no case, but wasn't built blind to any. Growth counted, self-limited or not, at any temperature that the paper tried, unless one foreign solid stayed favoured. The figures are rev-vdW-DF2's. Its new cases are too few for a pass. Of 6 processes that grew the metal, it grew it in 3, but all of those are just old cases with one more dose. In 6 that grew an oxide or a nitride, it grew no metal, but nothing else either. For 7 precursors, its temperatures of decomposition were a mean 219 K from the published ones (42% of the absolute temperature; +162 K with its sign), or 120 K (23%; +40 K) if their carbon can become graphite, against 85 K for guessing their median. Many of the published ones are only upper bounds, and one is disputed. On the old cases, which are no test of the changes, it grew the metal in 19 of the 24 that did (RPBE in 4, and rev-vdW-DF2 in 2 if every adsorbate crowds every other), and wrongly in 3 of the 11 that didn't. It was off by 78 K (16%; +58 K) in 18 lowest reported temperatures of growth, against 47 K for guessing, and by 267 K (50%; +255 K) in 8 of decomposition, or 126 K (24%; +37 K) with graphite, against 86 K. Temperatures outside 50 to 650 °C count as those ends, and without graphite 9 of the 15 precursors didn't decompose below 650 °C. Most of the processes that grew the metal burn the ligands of Ru, Rh or Ir, and none confirms the model's growth from a chloride, or of a silicide or an aluminide. The model also missed our pass mark on published processes for Co, Cu, Ni, Pt, W and four nitrides, with no silicide or aluminide among them. They were listed beforehand, but the model was then changed after runs on closely related cycles, and a few weren't calculated. In rev-vdW-DF2 it grew the metal in 13 of 15 that did (7 if every adsorbate crowds every other, and 4 in RPBE), though two of those were only a Cu precursor's own decomposition. The count stayed at 13 until more of nitrogen's steps were added, which made it 14, but that came after these results had been seen, so the gain is no test. It grew the metal in just 2 of 12 more that had been set aside as poorer tests. It grew a conducting nitride in 2 of 10 that did, and only from 450 °C. Of 28 that gave an oxide, another nitride or nothing, it wrongly grew the conductor in 11 (4 with that crowding), and nothing in 14. With O₂ or O₃ as the only co-reactant, all 12 processes of Co, Cu, Ni and W really gave oxides, but it gave the metal in 7. It was off by a mean 122 K (23% of the absolute temperature; +89 K with its sign) in 11 lowest reported temperatures of growth, most of all on the nitrides, against 79 K for guessing their median. In 11 temperatures of decomposition, many only bounds and none on Cu or Ni, it was off by 264 K (51%; +264 K), or 135 K (26%; +84 K) with graphite, against 66 K. Those figures count as 650 °C the 2 that didn't grow below that, and the 7 that didn't decompose (1 with graphite)."], "members": [{"member": "(CH3)2NNH2", "note": "None up to 923 K in rev-vdW-DF2, r²SCAN+rVV10, optB88-vdW and RPBE. WCl4 leaves as fast as its vapour pressure in the model allows at 125 °C in rev-vdW-DF2; 75 °C in r²SCAN+rVV10; 150 °C in optB88-vdW. That rate is an upper bound, and the pressure can be several powers of ten off, so any etching, onset or end of growth there is unsure. Up to 400 °C the film is etched as WCl4 in only some functionals (350 to 400 °C in RPBE), so that may be their error."}, {"member": "(CH3)3CNH2", "note": "None up to 923 K in rev-vdW-DF2, r²SCAN+rVV10, optB88-vdW and RPBE. WCl4 leaves as fast as its vapour pressure in the model allows at 125 °C in rev-vdW-DF2; 75 °C in r²SCAN+rVV10; 150 °C in optB88-vdW. That rate is an upper bound, and the pressure can be several powers of ten off, so any etching, onset or end of growth there is unsure. Up to 400 °C the film is etched as WCl4 in only some functionals (375 to 400 °C in RPBE), so that may be their error."}, {"member": "Al(CH3)3", "note": "None up to 923 K in rev-vdW-DF2, r²SCAN+rVV10, optB88-vdW and RPBE. WCl4 leaves as fast as its vapour pressure in the model allows at 125 °C in rev-vdW-DF2; 75 °C in r²SCAN+rVV10; 150 °C in optB88-vdW. That rate is an upper bound, and the pressure can be several powers of ten off, so any etching, onset or end of growth there is unsure."}, {"member": "AlH3(N(CH3)3)", "note": "None up to 923 K in rev-vdW-DF2, r²SCAN+rVV10, optB88-vdW and RPBE. With shared crowding, 398 K. The cycles already deposit from 323 K in rev-vdW-DF2 (solid AlCl3), 423 K in r²SCAN+rVV10 (solid WC) and 323 K in optB88-vdW (solid AlCl3), and only the favouring of that solid keeps this from counting. How much of it would form wasn't calculated. AlCl or AlCl3 or WCl4 leaves as fast as its vapour pressure in the model allows at 125 and 175 to 250 °C in rev-vdW-DF2; 75 to 100 and 275 to 400 °C in r²SCAN+rVV10; 50 to 75 and 150 to 225 °C in optB88-vdW. That rate is an upper bound, and the pressure can be several powers of ten off, so any etching, onset or end of growth there is unsure. At 175 °C in rev-vdW-DF2; 300 °C in r²SCAN+rVV10; 175 °C in optB88-vdW the cycles don't settle, but swing, and their mean is given. Such swings need the model's uniform layer, and may not be real."}, {"member": "B2H6", "note": "With shared crowding, 698 K. The cycles already deposit from 348 K in rev-vdW-DF2 (solid WB) and 348 K in optB88-vdW (solid WB), and only the favouring of that solid keeps this from counting. How much of it would form wasn't calculated. At 300 °C rev-vdW-DF2 favours solid WCl3 after WCl5, by 0.13 eV an atom; and B after B2H6, by 2.45 eV an atom. The model keeps such atoms on top, for another dose to remove, so a real film may be less pure, or that solid. WCl4 leaves as fast as its vapour pressure in the model allows at 125 to 175 °C in rev-vdW-DF2; 75 to 125 °C in r²SCAN+rVV10; 150 to 200 °C in optB88-vdW. That rate is an upper bound, and the pressure can be several powers of ten off, so any etching, onset or end of growth there is unsure.", "rev-vdW-DF2": 448.0, "r²SCAN+rVV10": 523.0, "optB88-vdW": 448.0, "RPBE": 523.0}, {"member": "CH3CH(CH3)OH", "note": "None up to 923 K in rev-vdW-DF2, r²SCAN+rVV10, optB88-vdW and RPBE. WCl4 leaves as fast as its vapour pressure in the model allows at 125 °C in rev-vdW-DF2; 75 °C in r²SCAN+rVV10; 150 °C in optB88-vdW. That rate is an upper bound, and the pressure can be several powers of ten off, so any etching, onset or end of growth there is unsure. Up to 400 °C the film is etched as WCl4 in only some functionals (375 to 400 °C in RPBE), so that may be their error."}, {"member": "CH3CH2I and then H2", "note": "None up to 923 K in rev-vdW-DF2, r²SCAN+rVV10, optB88-vdW and RPBE. With shared crowding, 673 K. The cycles already deposit from 648 K in rev-vdW-DF2 (solid WC), 698 K in r²SCAN+rVV10 (solid WC) and 648 K in optB88-vdW (solid WC), and only the favouring of that solid keeps this from counting. How much of it would form wasn't calculated. Its outcome depends on steps whose tops weren't found. WCl4 leaves as fast as its vapour pressure in the model allows at 125 °C in rev-vdW-DF2; 75 °C in r²SCAN+rVV10; 150 °C in optB88-vdW. That rate is an upper bound, and the pressure can be several powers of ten off, so any etching, onset or end of growth there is unsure. Up to 400 °C the film is etched as WCl4 in only some functionals (375 to 400 °C in RPBE), so that may be their error."}, {"member": "CH3CH2OH", "note": "None up to 923 K in rev-vdW-DF2, r²SCAN+rVV10, optB88-vdW and RPBE. WCl4 leaves as fast as its vapour pressure in the model allows at 125 °C in rev-vdW-DF2; 75 °C in r²SCAN+rVV10; 150 °C in optB88-vdW. That rate is an upper bound, and the pressure can be several powers of ten off, so any etching, onset or end of growth there is unsure. Up to 400 °C the film is etched as WCl4 in only some functionals (375 to 400 °C in RPBE), so that may be their error."}, {"member": "CH3OH", "note": "None up to 923 K in rev-vdW-DF2, r²SCAN+rVV10, optB88-vdW and RPBE. The cycles already deposit from 923 K in rev-vdW-DF2 (solid WC) and 898 K in optB88-vdW (solid WC), and only the favouring of that solid keeps this from counting. How much of it would form wasn't calculated. WCl4 leaves as fast as its vapour pressure in the model allows at 125 °C in rev-vdW-DF2; 75 °C in r²SCAN+rVV10; 150 °C in optB88-vdW. That rate is an upper bound, and the pressure can be several powers of ten off, so any etching, onset or end of growth there is unsure. Up to 400 °C the film is etched as WCl4 in only some functionals (375 to 400 °C in RPBE), so that may be their error."}, {"member": "H2", "note": "With shared crowding, 673 K. At 400 °C rev-vdW-DF2 favours solid WCl3 after WCl5, by 0.07 eV an atom. The model keeps such atoms on top, for another dose to remove, so a real film may be less pure, or that solid. Its outcome depends on steps whose tops weren't found. WCl4 leaves as fast as its vapour pressure in the model allows at 125 °C in rev-vdW-DF2; 75 °C in r²SCAN+rVV10; 150 °C in optB88-vdW. That rate is an upper bound, and the pressure can be several powers of ten off, so any etching, onset or end of growth there is unsure.", "rev-vdW-DF2": 648.0, "r²SCAN+rVV10": 698.0, "optB88-vdW": 648.0, "RPBE": 623.0}, {"member": "H2O", "note": "None up to 923 K in rev-vdW-DF2, r²SCAN+rVV10, optB88-vdW and RPBE. WCl4 leaves as fast as its vapour pressure in the model allows at 125 °C in rev-vdW-DF2; 75 °C in r²SCAN+rVV10; 150 °C in optB88-vdW. That rate is an upper bound, and the pressure can be several powers of ten off, so any etching, onset or end of growth there is unsure. Up to 400 °C the film is etched as WO2Cl2 in only some functionals (350 to 400 °C in RPBE), so that may be their error. Near or below the simulated amounts of O*, DFT's layers rebuild the face or react, so their saturation is unsure, and a real face may go on reacting."}, {"member": "HCHO", "note": "None up to 923 K in rev-vdW-DF2, r²SCAN+rVV10, optB88-vdW and RPBE. WCl4 leaves as fast as its vapour pressure in the model allows at 125 °C in rev-vdW-DF2; 75 °C in r²SCAN+rVV10; 150 °C in optB88-vdW. That rate is an upper bound, and the pressure can be several powers of ten off, so any etching, onset or end of growth there is unsure. Near or below the simulated amounts of O*, DFT's layers rebuild the face or react, so their saturation is unsure, and a real face may go on reacting."}, {"member": "HCOOH", "note": "None up to 923 K in rev-vdW-DF2, r²SCAN+rVV10, optB88-vdW and RPBE. WCl4 leaves as fast as its vapour pressure in the model allows at 125 °C in rev-vdW-DF2; 75 °C in r²SCAN+rVV10; 150 °C in optB88-vdW. That rate is an upper bound, and the pressure can be several powers of ten off, so any etching, onset or end of growth there is unsure. Up to 400 °C the film is etched as WO2Cl2 in only some functionals (350 to 375 °C in RPBE), so that may be their error. Near or below the simulated amounts of O*, DFT's layers rebuild the face or react, so their saturation is unsure, and a real face may go on reacting."}, {"member": "HI and then H2", "note": "At 325 °C rev-vdW-DF2 favours solid WCl3 after WCl5, by 0.12 eV an atom. The model keeps such atoms on top, for another dose to remove, so a real film may be less pure, or that solid. Its outcome depends on steps whose tops weren't found. WCl4 leaves as fast as its vapour pressure in the model allows at 125 to 150 °C in rev-vdW-DF2; 75 to 100 °C in r²SCAN+rVV10; 150 to 200 °C in optB88-vdW. That rate is an upper bound, and the pressure can be several powers of ten off, so any etching, onset or end of growth there is unsure. ", "rev-vdW-DF2": 373.0, "r²SCAN+rVV10": 573.0, "optB88-vdW": 373.0, "RPBE": 598.0}, {"member": "N2H4", "note": "None up to 923 K in RPBE. With shared crowding, 748 K. At 450 °C rev-vdW-DF2 favours solid WCl3 after WCl5, by 0.05 eV an atom; and W2N after N2H4, by 0.03 eV an atom. The model keeps such atoms on top, for another dose to remove, so a real film may be less pure, or that solid. WCl4 leaves as fast as its vapour pressure in the model allows at 125 °C in rev-vdW-DF2; 75 °C in r²SCAN+rVV10; 150 °C in optB88-vdW. That rate is an upper bound, and the pressure can be several powers of ten off, so any etching, onset or end of growth there is unsure. Up to 400 °C the film is etched as WCl4 in only some functionals (375 to 400 °C in RPBE), so that may be their error. Near or below the simulated amounts of NH* and N*, DFT's layers rebuild the face or react, so their saturation is unsure, and a real face may go on reacting.", "rev-vdW-DF2": 723.0, "r²SCAN+rVV10": 773.0, "optB88-vdW": 798.0}, {"member": "NH3", "note": "None up to 923 K in RPBE. With shared crowding, 748 K. At 450 °C rev-vdW-DF2 favours solid WCl3 after WCl5, by 0.05 eV an atom. The model keeps such atoms on top, for another dose to remove, so a real film may be less pure, or that solid. WCl4 leaves as fast as its vapour pressure in the model allows at 125 °C in rev-vdW-DF2; 75 °C in r²SCAN+rVV10; 150 °C in optB88-vdW. That rate is an upper bound, and the pressure can be several powers of ten off, so any etching, onset or end of growth there is unsure. Up to 400 °C the film is etched as WCl4 in only some functionals (375 to 400 °C in RPBE), so that may be their error. Near or below the simulated amounts of NH* and N*, DFT's layers rebuild the face or react, so their saturation is unsure, and a real face may go on reacting.", "rev-vdW-DF2": 723.0, "r²SCAN+rVV10": 773.0, "optB88-vdW": 798.0}, {"member": "NH3 and then H2", "note": "With shared crowding, 673 K. At 400 °C rev-vdW-DF2 favours solid WCl3 after WCl5, by 0.07 eV an atom. The model keeps such atoms on top, for another dose to remove, so a real film may be less pure, or that solid. Its outcome depends on steps whose tops weren't found. WCl4 leaves as fast as its vapour pressure in the model allows at 125 °C in rev-vdW-DF2; 75 °C in r²SCAN+rVV10; 150 °C in optB88-vdW. That rate is an upper bound, and the pressure can be several powers of ten off, so any etching, onset or end of growth there is unsure. Near or below the simulated amounts of NH* and N*, DFT's layers rebuild the face or react, so their saturation is unsure, and a real face may go on reacting.", "rev-vdW-DF2": 648.0, "r²SCAN+rVV10": 698.0, "optB88-vdW": 648.0, "RPBE": 623.0}, {"member": "O2", "note": "None up to 923 K in rev-vdW-DF2, r²SCAN+rVV10, optB88-vdW and RPBE. WCl4 leaves as fast as its vapour pressure in the model allows at 125 °C in rev-vdW-DF2; 75 °C in r²SCAN+rVV10; 150 °C in optB88-vdW. That rate is an upper bound, and the pressure can be several powers of ten off, so any etching, onset or end of growth there is unsure. Near or below the simulated amounts of O*, DFT's layers rebuild the face or react, so their saturation is unsure, and a real face may go on reacting."}, {"member": "O2 and then CH3OH", "note": "None up to 923 K in rev-vdW-DF2, r²SCAN+rVV10, optB88-vdW and RPBE. WCl4 leaves as fast as its vapour pressure in the model allows at 125 °C in rev-vdW-DF2; 75 °C in r²SCAN+rVV10; 150 °C in optB88-vdW. That rate is an upper bound, and the pressure can be several powers of ten off, so any etching, onset or end of growth there is unsure. Near or below the simulated amounts of O*, DFT's layers rebuild the face or react, so their saturation is unsure, and a real face may go on reacting."}, {"member": "O2 and then H2", "note": "None up to 923 K in rev-vdW-DF2, r²SCAN+rVV10, optB88-vdW and RPBE. WCl4 leaves as fast as its vapour pressure in the model allows at 125 °C in rev-vdW-DF2; 75 °C in r²SCAN+rVV10; 150 °C in optB88-vdW. That rate is an upper bound, and the pressure can be several powers of ten off, so any etching, onset or end of growth there is unsure. Near or below the simulated amounts of O*, DFT's layers rebuild the face or react, so their saturation is unsure, and a real face may go on reacting."}, {"member": "O2 and then NH3", "note": "None up to 923 K in rev-vdW-DF2, r²SCAN+rVV10, optB88-vdW and RPBE. WCl4 leaves as fast as its vapour pressure in the model allows at 125 °C in rev-vdW-DF2; 75 °C in r²SCAN+rVV10; 150 °C in optB88-vdW. That rate is an upper bound, and the pressure can be several powers of ten off, so any etching, onset or end of growth there is unsure. Near or below the simulated amounts of NH*, N* and O*, DFT's layers rebuild the face or react, so their saturation is unsure, and a real face may go on reacting."}, {"member": "Si2H6", "note": "With shared crowding, none. At 325 °C rev-vdW-DF2 favours solid WCl3 after WCl5, by 0.12 eV an atom; and WSi2 after Si2H6, by 0.56 eV an atom. The model keeps such atoms on top, for another dose to remove, so a real film may be less pure, or that solid. WCl4 leaves as fast as its vapour pressure in the model allows at 125 to 175 °C in rev-vdW-DF2; 75 °C in r²SCAN+rVV10; 150 to 225 °C in optB88-vdW. That rate is an upper bound, and the pressure can be several powers of ten off, so any etching, onset or end of growth there is unsure. Up to 400 °C the film is etched as WCl4 in only some functionals (400 °C in RPBE), so that may be their error.", "rev-vdW-DF2": 423.0, "r²SCAN+rVV10": 673.0, "optB88-vdW": 398.0, "RPBE": 623.0}, {"member": "SiH(CH3)3", "note": "None up to 923 K in rev-vdW-DF2, r²SCAN+rVV10, optB88-vdW and RPBE. WCl4 leaves as fast as its vapour pressure in the model allows at 125 °C in rev-vdW-DF2; 75 °C in r²SCAN+rVV10; 150 °C in optB88-vdW. That rate is an upper bound, and the pressure can be several powers of ten off, so any etching, onset or end of growth there is unsure."}, {"member": "SiH4", "note": "With shared crowding, none. The cycles already deposit from 398 K in rev-vdW-DF2 (solid WSi2) and 398 K in optB88-vdW (solid WSi2), and only the favouring of that solid keeps this from counting. How much of it would form wasn't calculated. At 350 °C rev-vdW-DF2 favours solid WCl3 after WCl5, by 0.10 eV an atom; and WSi2 after SiH4, by 0.71 eV an atom. The model keeps such atoms on top, for another dose to remove, so a real film may be less pure, or that solid. WCl4 leaves as fast as its vapour pressure in the model allows at 125 to 175 °C in rev-vdW-DF2; 75 °C in r²SCAN+rVV10; 150 to 225 °C in optB88-vdW. That rate is an upper bound, and the pressure can be several powers of ten off, so any etching, onset or end of growth there is unsure. Up to 400 °C the film is etched as WCl4 in only some functionals (400 °C in RPBE), so that may be their error.", "rev-vdW-DF2": 448.0, "r²SCAN+rVV10": 673.0, "optB88-vdW": 448.0, "RPBE": 623.0}, {"member": "Zn(C2H5)2", "note": "None up to 923 K in rev-vdW-DF2, r²SCAN+rVV10, optB88-vdW and RPBE. WCl4 or Zn leaves as fast as its vapour pressure in the model allows at 125 °C in rev-vdW-DF2; 75 and 200 °C in r²SCAN+rVV10; 150 °C in optB88-vdW. That rate is an upper bound, and the pressure can be several powers of ten off, so any etching, onset or end of growth there is unsure."}, {"member": "chd", "note": "None up to 923 K in rev-vdW-DF2, r²SCAN+rVV10, optB88-vdW and RPBE. WCl4 leaves as fast as its vapour pressure in the model allows at 125 °C in rev-vdW-DF2; 75 °C in r²SCAN+rVV10; 150 °C in optB88-vdW. That rate is an upper bound, and the pressure can be several powers of ten off, so any etching, onset or end of growth there is unsure. Up to 400 °C the film is etched as WCl4 in only some functionals (375 to 400 °C in RPBE), so that may be their error."}], "agreement": {"margin": 25.0, "all methods but RPBE": {"on_each_member's_sign": {"agree": 8, "disagree": 0}, "on_each_pair's_order": {"agree": 17, "disagree": 2, "too_close_to_tell": 9}}, "all methods": {"on_each_member's_sign": {"agree": 8, "disagree": 0}, "on_each_pair's_order": {"agree": 14, "disagree": 2, "too_close_to_tell": 12}}, "r²SCAN+rVV10 against rev-vdW-DF2": {"on_each_member's_sign": {"agree": 8, "disagree": 0}, "on_each_pair's_order": {"agree": 18, "disagree": 1, "too_close_to_tell": 9}, "mean_difference": 119.0, "mean_absolute_difference_as_percent_of_the_mean_size": 21.4, "mean_absolute_difference_in_changes_between_members_as_percent_of_their_mean_size": 57.9}, "optB88-vdW against rev-vdW-DF2": {"on_each_member's_sign": {"agree": 8, "disagree": 0}, "on_each_pair's_order": {"agree": 22, "disagree": 0, "too_close_to_tell": 6}, "mean_difference": 15.6, "mean_absolute_difference_as_percent_of_the_mean_size": 3.9, "mean_absolute_difference_in_changes_between_members_as_percent_of_their_mean_size": 22.6}, "RPBE against rev-vdW-DF2": {"on_each_member's_sign": {"agree": 6, "disagree": 0}, "on_each_pair's_order": {"agree": 2, "disagree": 1, "too_close_to_tell": 12}, "mean_difference": 104.0, "mean_absolute_difference_as_percent_of_the_mean_size": 24.3, "mean_absolute_difference_in_changes_between_members_as_percent_of_their_mean_size": 98.8}}}, {"quantity": "the width of the film's window of self-limited growth up to 400 °C, in K (25 for each temperature in it)", "methods_and_checks": ["Our own mean-field simulations of thermal ALD on one face of the film, every 25 °C from 50 to 650 °C, with rate constants from plane-wave DFT: rev-vdW-DF2's structures and vibrations, and each functional's single points. Doses are 10 Pa of the precursor for 2 s and 100 Pa of each co-reactant for 10 s. optB88-vdW is close kin to rev-vdW-DF2, and RPBE has no dispersion, which can give a molecule a false barrier to landing. The model has only the film's own surface and buries free carbon only where a quantity says so, so it can miss the decomposition that ends a real window. It assumes that by-products never return, so that an uphill cycle can run, that a dose of Si or B limits itself, and that just one layer of a compound film can react in a cycle, and mixes freely. It also assumes that H and a co-reactant's own species don't crowd the precursor's, though in DFT's layers they do. Many windows rest on that, so a note gives rev-vdW-DF2's value with shared crowding where it differs. Each cycle has its own list of steps, whose choice can change a carbon-bearing precursor's growth hundreds of times, and decide whether there is any. A full layer can jam, since a step's products need their whole size in it, which can give a false lack of growth. Growth can be very sensitive to those sizes: making one residue 7% smaller cut one cycle's a hundredfold, and giving fragments that differ only in H their own sizes, in place of one, moved some onsets by over 200 K, in several functionals alike. Growth counts as the film's where it's near its composition, the precursor doesn't go on depositing with its residues, and no one foreign solid stays favoured, with over one atom a nm² of its foreign elements on the face, through all the doses (in unlimited growth, the precursor's) of the last cycle, or of most of the last ones where they swing. One usually is after some dose, so a real film may be impure. Growth doesn't count as self-limited where a longer dose of the precursor, or of a co-reactant with Al or Zn, was found to raise the deposit steeply, to several layers. All four functionals put every checked deposition from a halide, a carbonyl or RuO4 too far uphill, by about half of its enthalpy's mean size, so a lack of growth, or etching, may be false even where they agree. This model missed our pass mark against published processes (70% of each outcome right, and temperatures within 50 K, better than guessing their median and 75% in order). So did an earlier version, whose cases guided its changes. It ran at its own doses, on flat faces, and is fitted to no case, but wasn't built blind to any. Growth counted, self-limited or not, at any temperature that the paper tried, unless one foreign solid stayed favoured. The figures are rev-vdW-DF2's. Its new cases are too few for a pass. Of 6 processes that grew the metal, it grew it in 3, but all of those are just old cases with one more dose. In 6 that grew an oxide or a nitride, it grew no metal, but nothing else either. For 7 precursors, its temperatures of decomposition were a mean 219 K from the published ones (42% of the absolute temperature; +162 K with its sign), or 120 K (23%; +40 K) if their carbon can become graphite, against 85 K for guessing their median. Many of the published ones are only upper bounds, and one is disputed. On the old cases, which are no test of the changes, it grew the metal in 19 of the 24 that did (RPBE in 4, and rev-vdW-DF2 in 2 if every adsorbate crowds every other), and wrongly in 3 of the 11 that didn't. It was off by 78 K (16%; +58 K) in 18 lowest reported temperatures of growth, against 47 K for guessing, and by 267 K (50%; +255 K) in 8 of decomposition, or 126 K (24%; +37 K) with graphite, against 86 K. Temperatures outside 50 to 650 °C count as those ends, and without graphite 9 of the 15 precursors didn't decompose below 650 °C. Most of the processes that grew the metal burn the ligands of Ru, Rh or Ir, and none confirms the model's growth from a chloride, or of a silicide or an aluminide. The model also missed our pass mark on published processes for Co, Cu, Ni, Pt, W and four nitrides, with no silicide or aluminide among them. They were listed beforehand, but the model was then changed after runs on closely related cycles, and a few weren't calculated. In rev-vdW-DF2 it grew the metal in 13 of 15 that did (7 if every adsorbate crowds every other, and 4 in RPBE), though two of those were only a Cu precursor's own decomposition. The count stayed at 13 until more of nitrogen's steps were added, which made it 14, but that came after these results had been seen, so the gain is no test. It grew the metal in just 2 of 12 more that had been set aside as poorer tests. It grew a conducting nitride in 2 of 10 that did, and only from 450 °C. Of 28 that gave an oxide, another nitride or nothing, it wrongly grew the conductor in 11 (4 with that crowding), and nothing in 14. With O₂ or O₃ as the only co-reactant, all 12 processes of Co, Cu, Ni and W really gave oxides, but it gave the metal in 7. It was off by a mean 122 K (23% of the absolute temperature; +89 K with its sign) in 11 lowest reported temperatures of growth, most of all on the nitrides, against 79 K for guessing their median. In 11 temperatures of decomposition, many only bounds and none on Cu or Ni, it was off by 264 K (51%; +264 K), or 135 K (26%; +84 K) with graphite, against 66 K. Those figures count as 650 °C the 2 that didn't grow below that, and the 7 that didn't decompose (1 with graphite)."], "members": [{"member": "(CH3)2NNH2", "note": "WCl4 leaves as fast as its vapour pressure in the model allows at 125 °C in rev-vdW-DF2; 75 °C in r²SCAN+rVV10; 150 °C in optB88-vdW. That rate is an upper bound, and the pressure can be several powers of ten off, so any etching, onset or end of growth there is unsure. Up to 400 °C the film is etched as WCl4 in only some functionals (350 to 400 °C in RPBE), so that may be their error.", "rev-vdW-DF2": 0.0, "r²SCAN+rVV10": 0.0, "optB88-vdW": 0.0, "RPBE": 0.0}, {"member": "(CH3)3CNH2", "note": "WCl4 leaves as fast as its vapour pressure in the model allows at 125 °C in rev-vdW-DF2; 75 °C in r²SCAN+rVV10; 150 °C in optB88-vdW. That rate is an upper bound, and the pressure can be several powers of ten off, so any etching, onset or end of growth there is unsure. Up to 400 °C the film is etched as WCl4 in only some functionals (375 to 400 °C in RPBE), so that may be their error.", "rev-vdW-DF2": 0.0, "r²SCAN+rVV10": 0.0, "optB88-vdW": 0.0, "RPBE": 0.0}, {"member": "Al(CH3)3", "note": "WCl4 leaves as fast as its vapour pressure in the model allows at 125 °C in rev-vdW-DF2; 75 °C in r²SCAN+rVV10; 150 °C in optB88-vdW. That rate is an upper bound, and the pressure can be several powers of ten off, so any etching, onset or end of growth there is unsure.", "rev-vdW-DF2": 0.0, "r²SCAN+rVV10": 0.0, "optB88-vdW": 0.0, "RPBE": 0.0}, {"member": "AlH3(N(CH3)3)", "note": "With shared crowding, 100 K. AlCl or AlCl3 or WCl4 leaves as fast as its vapour pressure in the model allows at 125 and 175 to 250 °C in rev-vdW-DF2; 75 to 100 and 275 to 400 °C in r²SCAN+rVV10; 50 to 75 and 150 to 225 °C in optB88-vdW. That rate is an upper bound, and the pressure can be several powers of ten off, so any etching, onset or end of growth there is unsure. At 175 °C in rev-vdW-DF2; 300 °C in r²SCAN+rVV10; 175 °C in optB88-vdW the cycles don't settle, but swing, and their mean is given. Such swings need the model's uniform layer, and may not be real.", "rev-vdW-DF2": 0.0, "r²SCAN+rVV10": 0.0, "optB88-vdW": 0.0, "RPBE": 0.0}, {"member": "B2H6", "note": "With shared crowding, 0 K. At 300 °C rev-vdW-DF2 favours solid WCl3 after WCl5, by 0.13 eV an atom; and B after B2H6, by 2.45 eV an atom. The model keeps such atoms on top, for another dose to remove, so a real film may be less pure, or that solid. WCl4 leaves as fast as its vapour pressure in the model allows at 125 to 175 °C in rev-vdW-DF2; 75 to 125 °C in r²SCAN+rVV10; 150 to 200 °C in optB88-vdW. That rate is an upper bound, and the pressure can be several powers of ten off, so any etching, onset or end of growth there is unsure.", "rev-vdW-DF2": 250.0, "r²SCAN+rVV10": 175.0, "optB88-vdW": 250.0, "RPBE": 175.0}, {"member": "CH3CH(CH3)OH", "note": "WCl4 leaves as fast as its vapour pressure in the model allows at 125 °C in rev-vdW-DF2; 75 °C in r²SCAN+rVV10; 150 °C in optB88-vdW. That rate is an upper bound, and the pressure can be several powers of ten off, so any etching, onset or end of growth there is unsure. Up to 400 °C the film is etched as WCl4 in only some functionals (375 to 400 °C in RPBE), so that may be their error.", "rev-vdW-DF2": 0.0, "r²SCAN+rVV10": 0.0, "optB88-vdW": 0.0, "RPBE": 0.0}, {"member": "CH3CH2I and then H2", "note": "With shared crowding, 25 K. Its outcome depends on steps whose tops weren't found. WCl4 leaves as fast as its vapour pressure in the model allows at 125 °C in rev-vdW-DF2; 75 °C in r²SCAN+rVV10; 150 °C in optB88-vdW. That rate is an upper bound, and the pressure can be several powers of ten off, so any etching, onset or end of growth there is unsure. Up to 400 °C the film is etched as WCl4 in only some functionals (375 to 400 °C in RPBE), so that may be their error.", "rev-vdW-DF2": 0.0, "r²SCAN+rVV10": 0.0, "optB88-vdW": 0.0, "RPBE": 0.0}, {"member": "CH3CH2OH", "note": "WCl4 leaves as fast as its vapour pressure in the model allows at 125 °C in rev-vdW-DF2; 75 °C in r²SCAN+rVV10; 150 °C in optB88-vdW. That rate is an upper bound, and the pressure can be several powers of ten off, so any etching, onset or end of growth there is unsure. Up to 400 °C the film is etched as WCl4 in only some functionals (375 to 400 °C in RPBE), so that may be their error.", "rev-vdW-DF2": 0.0, "r²SCAN+rVV10": 0.0, "optB88-vdW": 0.0, "RPBE": 0.0}, {"member": "CH3OH", "note": "WCl4 leaves as fast as its vapour pressure in the model allows at 125 °C in rev-vdW-DF2; 75 °C in r²SCAN+rVV10; 150 °C in optB88-vdW. That rate is an upper bound, and the pressure can be several powers of ten off, so any etching, onset or end of growth there is unsure. Up to 400 °C the film is etched as WCl4 in only some functionals (375 to 400 °C in RPBE), so that may be their error.", "rev-vdW-DF2": 0.0, "r²SCAN+rVV10": 0.0, "optB88-vdW": 0.0, "RPBE": 0.0}, {"member": "H2", "note": "With shared crowding, 25 K. At 400 °C rev-vdW-DF2 favours solid WCl3 after WCl5, by 0.07 eV an atom. The model keeps such atoms on top, for another dose to remove, so a real film may be less pure, or that solid. Its outcome depends on steps whose tops weren't found. WCl4 leaves as fast as its vapour pressure in the model allows at 125 °C in rev-vdW-DF2; 75 °C in r²SCAN+rVV10; 150 °C in optB88-vdW. That rate is an upper bound, and the pressure can be several powers of ten off, so any etching, onset or end of growth there is unsure.", "rev-vdW-DF2": 50.0, "r²SCAN+rVV10": 0.0, "optB88-vdW": 50.0, "RPBE": 75.0}, {"member": "H2O", "note": "WCl4 leaves as fast as its vapour pressure in the model allows at 125 °C in rev-vdW-DF2; 75 °C in r²SCAN+rVV10; 150 °C in optB88-vdW. That rate is an upper bound, and the pressure can be several powers of ten off, so any etching, onset or end of growth there is unsure. Up to 400 °C the film is etched as WO2Cl2 in only some functionals (350 to 400 °C in RPBE), so that may be their error. Near or below the simulated amounts of O*, DFT's layers rebuild the face or react, so their saturation is unsure, and a real face may go on reacting.", "rev-vdW-DF2": 0.0, "r²SCAN+rVV10": 0.0, "optB88-vdW": 0.0, "RPBE": 0.0}, {"member": "HCHO", "note": "WCl4 leaves as fast as its vapour pressure in the model allows at 125 °C in rev-vdW-DF2; 75 °C in r²SCAN+rVV10; 150 °C in optB88-vdW. That rate is an upper bound, and the pressure can be several powers of ten off, so any etching, onset or end of growth there is unsure. Near or below the simulated amounts of O*, DFT's layers rebuild the face or react, so their saturation is unsure, and a real face may go on reacting.", "rev-vdW-DF2": 0.0, "r²SCAN+rVV10": 0.0, "optB88-vdW": 0.0, "RPBE": 0.0}, {"member": "HCOOH", "note": "WCl4 leaves as fast as its vapour pressure in the model allows at 125 °C in rev-vdW-DF2; 75 °C in r²SCAN+rVV10; 150 °C in optB88-vdW. That rate is an upper bound, and the pressure can be several powers of ten off, so any etching, onset or end of growth there is unsure. Up to 400 °C the film is etched as WO2Cl2 in only some functionals (350 to 375 °C in RPBE), so that may be their error. Near or below the simulated amounts of O*, DFT's layers rebuild the face or react, so their saturation is unsure, and a real face may go on reacting.", "rev-vdW-DF2": 0.0, "r²SCAN+rVV10": 0.0, "optB88-vdW": 0.0, "RPBE": 0.0}, {"member": "HI and then H2", "note": "With shared crowding, 125 K. At 325 °C rev-vdW-DF2 favours solid WCl3 after WCl5, by 0.12 eV an atom. The model keeps such atoms on top, for another dose to remove, so a real film may be less pure, or that solid. Its outcome depends on steps whose tops weren't found. WCl4 leaves as fast as its vapour pressure in the model allows at 125 to 150 °C in rev-vdW-DF2; 75 to 100 °C in r²SCAN+rVV10; 150 to 200 °C in optB88-vdW. That rate is an upper bound, and the pressure can be several powers of ten off, so any etching, onset or end of growth there is unsure. ", "rev-vdW-DF2": 200.0, "r²SCAN+rVV10": 125.0, "optB88-vdW": 250.0, "RPBE": 100.0}, {"member": "N2H4", "note": "WCl4 leaves as fast as its vapour pressure in the model allows at 125 °C in rev-vdW-DF2; 75 °C in r²SCAN+rVV10; 150 °C in optB88-vdW. That rate is an upper bound, and the pressure can be several powers of ten off, so any etching, onset or end of growth there is unsure. Up to 400 °C the film is etched as WCl4 in only some functionals (375 to 400 °C in RPBE), so that may be their error. Near or below the simulated amounts of NH* and N*, DFT's layers rebuild the face or react, so their saturation is unsure, and a real face may go on reacting.", "rev-vdW-DF2": 0.0, "r²SCAN+rVV10": 0.0, "optB88-vdW": 0.0, "RPBE": 0.0}, {"member": "NH3", "note": "WCl4 leaves as fast as its vapour pressure in the model allows at 125 °C in rev-vdW-DF2; 75 °C in r²SCAN+rVV10; 150 °C in optB88-vdW. That rate is an upper bound, and the pressure can be several powers of ten off, so any etching, onset or end of growth there is unsure. Up to 400 °C the film is etched as WCl4 in only some functionals (375 to 400 °C in RPBE), so that may be their error. Near or below the simulated amounts of NH* and N*, DFT's layers rebuild the face or react, so their saturation is unsure, and a real face may go on reacting.", "rev-vdW-DF2": 0.0, "r²SCAN+rVV10": 0.0, "optB88-vdW": 0.0, "RPBE": 0.0}, {"member": "NH3 and then H2", "note": "With shared crowding, 25 K. At 400 °C rev-vdW-DF2 favours solid WCl3 after WCl5, by 0.07 eV an atom. The model keeps such atoms on top, for another dose to remove, so a real film may be less pure, or that solid. Its outcome depends on steps whose tops weren't found. WCl4 leaves as fast as its vapour pressure in the model allows at 125 °C in rev-vdW-DF2; 75 °C in r²SCAN+rVV10; 150 °C in optB88-vdW. That rate is an upper bound, and the pressure can be several powers of ten off, so any etching, onset or end of growth there is unsure. Near or below the simulated amounts of NH* and N*, DFT's layers rebuild the face or react, so their saturation is unsure, and a real face may go on reacting.", "rev-vdW-DF2": 50.0, "r²SCAN+rVV10": 0.0, "optB88-vdW": 50.0, "RPBE": 50.0}, {"member": "O2", "note": "WCl4 leaves as fast as its vapour pressure in the model allows at 125 °C in rev-vdW-DF2; 75 °C in r²SCAN+rVV10; 150 °C in optB88-vdW. That rate is an upper bound, and the pressure can be several powers of ten off, so any etching, onset or end of growth there is unsure. Near or below the simulated amounts of O*, DFT's layers rebuild the face or react, so their saturation is unsure, and a real face may go on reacting.", "rev-vdW-DF2": 0.0, "r²SCAN+rVV10": 0.0, "optB88-vdW": 0.0, "RPBE": 0.0}, {"member": "O2 and then CH3OH", "note": "WCl4 leaves as fast as its vapour pressure in the model allows at 125 °C in rev-vdW-DF2; 75 °C in r²SCAN+rVV10; 150 °C in optB88-vdW. That rate is an upper bound, and the pressure can be several powers of ten off, so any etching, onset or end of growth there is unsure. Near or below the simulated amounts of O*, DFT's layers rebuild the face or react, so their saturation is unsure, and a real face may go on reacting.", "rev-vdW-DF2": 0.0, "r²SCAN+rVV10": 0.0, "optB88-vdW": 0.0, "RPBE": 0.0}, {"member": "O2 and then H2", "note": "WCl4 leaves as fast as its vapour pressure in the model allows at 125 °C in rev-vdW-DF2; 75 °C in r²SCAN+rVV10; 150 °C in optB88-vdW. That rate is an upper bound, and the pressure can be several powers of ten off, so any etching, onset or end of growth there is unsure. Near or below the simulated amounts of O*, DFT's layers rebuild the face or react, so their saturation is unsure, and a real face may go on reacting.", "rev-vdW-DF2": 0.0, "r²SCAN+rVV10": 0.0, "optB88-vdW": 0.0, "RPBE": 0.0}, {"member": "O2 and then NH3", "note": "WCl4 leaves as fast as its vapour pressure in the model allows at 125 °C in rev-vdW-DF2; 75 °C in r²SCAN+rVV10; 150 °C in optB88-vdW. That rate is an upper bound, and the pressure can be several powers of ten off, so any etching, onset or end of growth there is unsure. Near or below the simulated amounts of NH*, N* and O*, DFT's layers rebuild the face or react, so their saturation is unsure, and a real face may go on reacting.", "rev-vdW-DF2": 0.0, "r²SCAN+rVV10": 0.0, "optB88-vdW": 0.0, "RPBE": 0.0}, {"member": "Si2H6", "note": "With shared crowding, 0 K. At 325 °C rev-vdW-DF2 favours solid WCl3 after WCl5, by 0.12 eV an atom; and WSi2 after Si2H6, by 0.56 eV an atom. The model keeps such atoms on top, for another dose to remove, so a real film may be less pure, or that solid. WCl4 leaves as fast as its vapour pressure in the model allows at 125 to 175 °C in rev-vdW-DF2; 75 °C in r²SCAN+rVV10; 150 to 225 °C in optB88-vdW. That rate is an upper bound, and the pressure can be several powers of ten off, so any etching, onset or end of growth there is unsure. Up to 400 °C the film is etched as WCl4 in only some functionals (400 °C in RPBE), so that may be their error.", "rev-vdW-DF2": 175.0, "r²SCAN+rVV10": 25.0, "optB88-vdW": 300.0, "RPBE": 50.0}, {"member": "SiH(CH3)3", "note": "WCl4 leaves as fast as its vapour pressure in the model allows at 125 °C in rev-vdW-DF2; 75 °C in r²SCAN+rVV10; 150 °C in optB88-vdW. That rate is an upper bound, and the pressure can be several powers of ten off, so any etching, onset or end of growth there is unsure.", "rev-vdW-DF2": 0.0, "r²SCAN+rVV10": 0.0, "optB88-vdW": 0.0, "RPBE": 0.0}, {"member": "SiH4", "note": "With shared crowding, 0 K. At 350 °C rev-vdW-DF2 favours solid WCl3 after WCl5, by 0.10 eV an atom; and WSi2 after SiH4, by 0.71 eV an atom. The model keeps such atoms on top, for another dose to remove, so a real film may be less pure, or that solid. WCl4 leaves as fast as its vapour pressure in the model allows at 125 to 175 °C in rev-vdW-DF2; 75 °C in r²SCAN+rVV10; 150 to 225 °C in optB88-vdW. That rate is an upper bound, and the pressure can be several powers of ten off, so any etching, onset or end of growth there is unsure. Up to 400 °C the film is etched as WCl4 in only some functionals (400 °C in RPBE), so that may be their error.", "rev-vdW-DF2": 150.0, "r²SCAN+rVV10": 25.0, "optB88-vdW": 250.0, "RPBE": 50.0}, {"member": "Zn(C2H5)2", "note": "WCl4 or Zn leaves as fast as its vapour pressure in the model allows at 125 °C in rev-vdW-DF2; 75 and 200 °C in r²SCAN+rVV10; 150 °C in optB88-vdW. That rate is an upper bound, and the pressure can be several powers of ten off, so any etching, onset or end of growth there is unsure.", "rev-vdW-DF2": 0.0, "r²SCAN+rVV10": 0.0, "optB88-vdW": 0.0, "RPBE": 0.0}, {"member": "chd", "note": "WCl4 leaves as fast as its vapour pressure in the model allows at 125 °C in rev-vdW-DF2; 75 °C in r²SCAN+rVV10; 150 °C in optB88-vdW. That rate is an upper bound, and the pressure can be several powers of ten off, so any etching, onset or end of growth there is unsure. Up to 400 °C the film is etched as WCl4 in only some functionals (375 to 400 °C in RPBE), so that may be their error.", "rev-vdW-DF2": 0.0, "r²SCAN+rVV10": 0.0, "optB88-vdW": 0.0, "RPBE": 0.0}], "agreement": {"margin": 25.0, "all methods but RPBE": {"on_each_member's_sign": {"agree": 2, "disagree": 0, "too_close_to_tell": 24}, "on_each_pair's_order": {"agree": 44, "disagree": 2, "too_close_to_tell": 279}}, "all methods": {"on_each_member's_sign": {"agree": 2, "disagree": 0, "too_close_to_tell": 24}, "on_each_pair's_order": {"agree": 43, "disagree": 2, "too_close_to_tell": 280}}, "r²SCAN+rVV10 against rev-vdW-DF2": {"on_each_member's_sign": {"agree": 2, "disagree": 0, "too_close_to_tell": 24}, "on_each_pair's_order": {"agree": 48, "disagree": 0, "too_close_to_tell": 277}, "mean_difference": -20.2, "mean_absolute_difference_as_percent_of_the_mean_size": 60.0, "mean_absolute_difference_in_changes_between_members_as_percent_of_their_mean_size": 59.2}, "optB88-vdW against rev-vdW-DF2": {"on_each_member's_sign": {"agree": 6, "disagree": 0, "too_close_to_tell": 20}, "on_each_pair's_order": {"agree": 128, "disagree": 1, "too_close_to_tell": 196}, "mean_difference": 10.6, "mean_absolute_difference_as_percent_of_the_mean_size": 31.4, "mean_absolute_difference_in_changes_between_members_as_percent_of_their_mean_size": 34.1}, "RPBE against rev-vdW-DF2": {"on_each_member's_sign": {"agree": 6, "disagree": 0, "too_close_to_tell": 20}, "on_each_pair's_order": {"agree": 127, "disagree": 0, "too_close_to_tell": 198}, "mean_difference": -14.4, "mean_absolute_difference_as_percent_of_the_mean_size": 48.6, "mean_absolute_difference_in_changes_between_members_as_percent_of_their_mean_size": 50.5}}}]}